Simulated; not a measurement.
{"series": "Paramagnetic pairs with Ge on a site of In in bixbyite In₂O₃, at the charge +1", "what_changes": "its partner (a small v is a vacancy)", "about": "These values are gathered from the members' own records, and the series may have further members that aren't given here. A pair of members is compared in the methods that have both. The methods disagree on it if two put it in opposite orders, each by more than any stated margin, and it's otherwise too close to tell if one is within that margin. Signs are counted likewise. A percentage is null where the mean size is within the margin. Agreement between methods doesn't show that they're right.", "quantities": [{"quantity": "the principal hyperfine coupling of ¹¹⁵In, for the shell and along the axis where it's largest in HSE06, in MHz", "methods_and_checks": ["These are calculated by DFT in VASP, in HSE06, a dielectric-dependent PBE0, r²SCAN and PBEsol, all at HSE06's static structure, with no spin–orbit coupling. Even in the hybrids, a small isotropic part can be off by tens of per cent or more for that reason, as each record's tests on radicals show. Each cell has one k-point. For the same spin density a coupling goes as 1/S. Against measured couplings, HSE06's median error in size was 7% for nuclei other than transition-metal guests' own, which passed our check, and 39% for those, which missed it: d³ and d⁵ ions were too small, and the d⁷ and d⁸ ions of Co, Ni and Cu too large."], "members": [{"member": "F_i, S = 1/2", "note": "on site 1 of In's 2 kinds (6 O at a mean 2.18 Å in the crystal); perhaps not the lowest state", "HSE06": -40.8, "DD-PBE0": -40.3, "r²SCAN": -53.7, "PBEsol": -52.5}, {"member": "Mg_In, S = 1/2", "note": "on site 1 of In's 2 kinds (6 O at a mean 2.18 Å in the crystal) and site 2 of In's 2 kinds (6 O at a mean 2.19 Å in the crystal); perhaps not the lowest state", "HSE06": -190.0, "DD-PBE0": -185.0, "r²SCAN": -184.0, "PBEsol": -119.0}, {"member": "N_O, S = 1/2", "note": "on site 1 of In's 2 kinds (6 O at a mean 2.18 Å in the crystal); never the lowest charge", "HSE06": -210.0, "DD-PBE0": -209.0, "r²SCAN": -238.0, "PBEsol": -154.0}, {"member": "Zn_In, S = 1/2", "note": "on site 1 of In's 2 kinds (6 O at a mean 2.18 Å in the crystal) and site 2 of In's 2 kinds (6 O at a mean 2.19 Å in the crystal); perhaps not the lowest state", "HSE06": -215.0, "DD-PBE0": -209.0, "r²SCAN": -167.0, "PBEsol": -109.0}], "agreement": {"margin": 1.0, "all methods": {"on_each_member's_sign": {"agree": 4, "disagree": 0}, "on_each_pair's_order": {"agree": 4, "disagree": 2}}, "DD-PBE0 against HSE06": {"on_each_member's_sign": {"agree": 4, "disagree": 0}, "on_each_pair's_order": {"agree": 5, "disagree": 0, "too_close_to_tell": 1}, "mean_difference": 3.12, "mean_absolute_difference_as_percent_of_the_mean_size": 1.9, "mean_absolute_difference_in_changes_between_members_as_percent_of_their_mean_size": 3.8}, "r²SCAN against HSE06": {"on_each_member's_sign": {"agree": 4, "disagree": 0}, "on_each_pair's_order": {"agree": 4, "disagree": 2}, "mean_difference": 3.27, "mean_absolute_difference_as_percent_of_the_mean_size": 14.5, "mean_absolute_difference_in_changes_between_members_as_percent_of_their_mean_size": 45.5}, "PBEsol against HSE06": {"on_each_member's_sign": {"agree": 4, "disagree": 0}, "on_each_pair's_order": {"agree": 4, "disagree": 2}, "mean_difference": 55.3, "mean_absolute_difference_as_percent_of_the_mean_size": 37.3, "mean_absolute_difference_in_changes_between_members_as_percent_of_their_mean_size": 67.8}}}, {"quantity": "the principal hyperfine coupling of ¹⁷O, for the shell and along the axis where it's largest in HSE06, in MHz", "methods_and_checks": ["These are calculated by DFT in VASP, in HSE06, a dielectric-dependent PBE0, r²SCAN and PBEsol, all at HSE06's static structure, with no spin–orbit coupling. Even in the hybrids, a small isotropic part can be off by tens of per cent or more for that reason, as each record's tests on radicals show. Each cell has one k-point. For the same spin density a coupling goes as 1/S. Against measured couplings, HSE06's median error in size was 7% for nuclei other than transition-metal guests' own, which passed our check, and 39% for those, which missed it: d³ and d⁵ ions were too small, and the d⁷ and d⁸ ions of Co, Ni and Cu too large."], "members": [{"member": "F_i, S = 1/2", "note": "on site 1 of In's 2 kinds (6 O at a mean 2.18 Å in the crystal); perhaps not the lowest state", "HSE06": -301.0, "DD-PBE0": -298.0, "r²SCAN": -326.0, "PBEsol": -218.0}, {"member": "Mg_In, S = 1/2", "note": "on site 1 of In's 2 kinds (6 O at a mean 2.18 Å in the crystal) and site 2 of In's 2 kinds (6 O at a mean 2.19 Å in the crystal); perhaps not the lowest state", "HSE06": -279.0, "DD-PBE0": -275.0, "r²SCAN": -289.0, "PBEsol": -189.0}, {"member": "N_O, S = 1/2", "note": "on site 1 of In's 2 kinds (6 O at a mean 2.18 Å in the crystal); never the lowest charge", "HSE06": -43.3, "DD-PBE0": -43.1, "r²SCAN": -45.9, "PBEsol": -41.9}, {"member": "Zn_In, S = 1/2", "note": "on site 1 of In's 2 kinds (6 O at a mean 2.18 Å in the crystal) and site 2 of In's 2 kinds (6 O at a mean 2.19 Å in the crystal); perhaps not the lowest state", "HSE06": -252.0, "DD-PBE0": -247.0, "r²SCAN": -241.0, "PBEsol": -156.0}], "agreement": {"margin": 1.0, "all methods": {"on_each_member's_sign": {"agree": 4, "disagree": 0}, "on_each_pair's_order": {"agree": 6, "disagree": 0}}, "DD-PBE0 against HSE06": {"on_each_member's_sign": {"agree": 4, "disagree": 0}, "on_each_pair's_order": {"agree": 6, "disagree": 0}, "mean_difference": 3.05, "mean_absolute_difference_as_percent_of_the_mean_size": 1.4, "mean_absolute_difference_in_changes_between_members_as_percent_of_their_mean_size": 1.9}, "r²SCAN against HSE06": {"on_each_member's_sign": {"agree": 4, "disagree": 0}, "on_each_pair's_order": {"agree": 6, "disagree": 0}, "mean_difference": -6.65, "mean_absolute_difference_as_percent_of_the_mean_size": 5.6, "mean_absolute_difference_in_changes_between_members_as_percent_of_their_mean_size": 14.4}, "PBEsol against HSE06": {"on_each_member's_sign": {"agree": 4, "disagree": 0}, "on_each_pair's_order": {"agree": 6, "disagree": 0}, "mean_difference": 67.6, "mean_absolute_difference_as_percent_of_the_mean_size": 30.9, "mean_absolute_difference_in_changes_between_members_as_percent_of_their_mean_size": 36.3}}}]}